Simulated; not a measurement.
{"formula": "KGe2Te4", "space_group": "Cm", "property": "orbital make-up of the electronic states", "method": {"name": "r²SCAN+rVV10, with Löwdin's projections of the states", "program": "our DFT code", "known_error": "In our tests on 61 crystals, our DFT code and VASP agreed within 0.05 eV on a centre and 1 point on a share nine times in ten, but another choice of orbitals often changes a share by 10 to 60% of itself, and typically moves a centre by 0.1 eV, or by 0.3 for an early metal's d and 0.7 for a metal's p."}, "notes": ["Our DFT code projects the states on free atoms' orbitals, made orthogonal by Löwdin's method, and our own script averages over energy, so counts and shares are approximate.", "A shell's centre is the mean energy of the middle 80% of its filled states, over all its element's atoms, and its marks are the means around their 10% and 90% points. Its count includes its share of the bonds, so a formally empty shell has one too.", "Energies are from the valence-band top, and states are counted down to −17 eV. A shell may have gaps between its marks, so its centre is a mean and needn't be a level. Weight in a distant band can pull a mark far out, and the centre too.", "The shares of the highest filled and the lowest empty state are means over any states that are degenerate with them. Those within 0.3 eV can differ, since a flatter band nearby can outweigh that state.", "The rest of the states lies in shells that aren't named, such as most elements' outer s, or in no orbital, as between the atoms. Most metals' empty p shells aren't projected on, so their neighbours' counts and shares take in part of that weight.", "These states are calculated without spin–orbit coupling, which would split Te 5p.", "The remaining notes are on the crystal's structure and ground state.", "Without spin–orbit coupling, a narrow gap in r²SCAN+rVV10 of a compound of Sb, Te, Hg or Tl can be too wide as well as too narrow.", "With spin–orbit coupling a gap in r²SCAN+rVV10 is usually too narrow, so it needn't be nearer the real one than the gap without."], "structure": {"cell": {"a": 6.775, "b": 19.657, "c": 7.533, "beta": 95.33}, "sites": [["K", "4b", 0, 0.1594, 0], ["Ge", "2a", 0.3916, 0, 0.575], ["Ge", "2a", 0.4657, 0, 0.0768], ["Ge", "4b", 0.4706, 0.1891, 0.3949], ["Te", "2a", 0.1559, 0, 0.8224], ["Te", "2a", 0.1653, 0, 0.2857], ["Te", "4b", 0.005, 0.34, 0.0701], ["Te", "4b", 0.1095, 0.1924, 0.4995], ["Te", "4b", 0.1506, 0.4015, 0.6066]], "relaxed_in": "r²SCAN+rVV10", "starting_structure": "a guess, made by putting other elements into another crystal's structure, and relaxing or resizing it with learned potentials"}, "values": {"filled_shells": {"K 3p": {"electrons_per_atom": 6.0, "centre_eV": -13.67, "lower_mark_eV": -13.7, "upper_mark_eV": -13.6}, "Ge 4s": {"electrons_per_atom": 1.5, "centre_eV": -8.56, "lower_mark_eV": -12.5, "upper_mark_eV": -4.2}, "Ge 4p": {"electrons_per_atom": 2.4, "centre_eV": null, "lower_mark_eV": null, "upper_mark_eV": -1.5}, "Te 5s": {"electrons_per_atom": 1.8, "centre_eV": -10.5, "lower_mark_eV": -12.3, "upper_mark_eV": -5.8}, "Te 5p": {"electrons_per_atom": 4.3, "centre_eV": -1.92, "lower_mark_eV": -5.1, "upper_mark_eV": -0.4}}, "shares_within_0.3_eV_of_the_valence_band_top_percent": {"Te 5p": 87, "Ge 4s": 6, "Ge 4p": 5, "Te 5s": 1, "the rest": 2}, "shares_within_0.3_eV_of_the_conduction_band_bottom_percent": {"Te 5p": 59, "Ge 4s": 24, "Ge 4p": 8, "Te 5s": 3, "the rest": 6}, "shares_of_the_highest_filled_state_percent": {"Te 5p": 85, "Ge 4s": 6, "Ge 4p": 6, "Te 5s": 1, "the rest": 2}, "shares_of_the_lowest_empty_state_percent": {"Te 5p": 59, "Ge 4s": 26, "Ge 4p": 6, "Te 5s": 4, "the rest": 5}}, "ground_state": {"method": "r²SCAN+rVV10", "program": "our DFT code", "energy_above_hull_meV_per_atom": 20, "magnetic_order": "none"}, "notes_on_the_results": {"notes": ["Part of Ge 4p lies far down, among the s bands, which pull its lower mark down to −10.9 eV, and can pull its centre too, which comes out at −4.08 eV, so neither is given as a value.", "The highest energy at which K 3p holds most of the states is −13.58 eV, and the next band begins 0.65 eV above that."]}, "run_times": {"this_property": ["Our DFT code, r²SCAN+rVV10 single point with density of states (14 atoms, 100 k-points, 648-point k-mesh for the density of states): 3.4 min on 16 vCPUs (Intel Xeon)."]}}